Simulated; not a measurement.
{"formula": "FrIn(SO4)2", "space_group": "C2/m", "property": "band gap", "method": {"name": "HSE06, without phonons or spin–orbit coupling, but for the values that name the coupling", "program": "dft", "known_error": "In our tests on crystals other than halides to which it gave 4 to 6 eV, HSE06 missed 14 measured band gaps by 0.4 eV on average, nearly always too narrow, and 28 edges of absorption by as much, either way."}, "notes": ["The change that spin–orbit coupling makes to the gap is from HSE06 made self-consistent with it.", "Coordinates of k are in the reciprocal axes of the conventional cell.", "The remaining notes are on the crystal's structure and ground state.", "Nearly all the compounds of Fr from which the hull is built are copies of like elements' compounds, so a missing competing phase is likelier than usual."], "structure": {"cell": {"a": 8.398, "b": 5.366, "c": 8.968, "beta": 96.87}, "sites": [["Fr", "2a", 0, 0, 0], ["In", "2c", 0, 0, 0.5], ["S", "4i", 0.3802, 0, 0.6836], ["O", "4i", 0.2537, 0, 0.5536], ["O", "4i", 0.3191, 0, 0.828], ["O", "8j", 0.0168, 0.2751, 0.3283]], "relaxed_in": "r²SCAN", "starting_structure": "a guess, made by putting other elements into another crystal's structure, with its cell estimated from like compounds, by learned potentials and a fit to DFT's volumes"}, "values": {"band_gap_eV": 5.95, "gap_type": "indirect", "valence_top_at": "zone-boundary point k = (1, 0, 0)", "conduction_bottom_at": "Γ", "least_direct_gap_eV": 6.04, "least_direct_gap_at": "Γ", "band_gap_with_spin_orbit_eV": 5.95, "least_direct_gap_with_spin_orbit_eV": 6.04}, "ground_state": {"method": "r²SCAN", "program": "dft", "energy_above_hull_meV_per_atom": 0, "band_gap_eV": 4.76, "band_gap_with_spin_orbit_eV": 4.77, "magnetic_order": "none"}, "run_times": {"this_property": ["HSE06 single point with band energies, 2 runs (12 atoms): 7 s (18 k-points, bands at 1 k-point) and 19 s (30 k-points, bands at 4 k-points) on 16 vCPUs (Intel Xeon).", "HSE06+SOC single point with band energies (12 atoms, 18 k-points, bands at 1 k-point): 2.5 min on 32 vCPUs (Intel Xeon).", "Together these used 86 vCPU-minutes."]}}